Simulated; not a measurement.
{"reaction": "WF6 + SiHCl3 → W(SiCl3)F5 + HF", "what": "Silylation in the gas: the SiCl3 of SiHCl3 takes the place of F on W, and that leaves with its H.", "about": "One reaction of two uncharged molecules in the gas. The first is a precursor for atomic layer or chemical vapour deposition, a fragment of one or the product of its earlier exchanges, and the other a co-reactant, etchant, by-product or radical that it may meet. Such reactions run where doses overlap, and are only analogues of those on a surface. The reaction was listed by rule, so the same pair may react faster in another way, and its molecules may never have been made. Each is taken as a monomer, though some, such as BH3 and many of Al's, dimerise. Formulas show which atoms are joined, and no multiple bonds.", "method": {"program": "PySCF 2.15.1, in Gaussian basis sets with density fitting. Elements beyond Kr have scalar-relativistic core potentials, and lighter ones no relativity.", "search": "The learned potential OrbMol-v2 searched each molecule's shapes, conformers and spins. It sought the path from random guesses with the bonds half made, and by drawing the free molecules together, and followed each saddle down on both sides. Isomers of one complex are taken to interconvert freely.", "structures": "The lowest few forms of each molecule and the lowest path's saddles were relaxed in ωB97X-D3(BJ), in def2-TZVP with def2-SVP on C and H. So were that path's intermediates, and the reactants' complex and the deepest one where the potential binds them by over 34 kJ/mol, in one whole spin. That functional also gave the harmonic vibrations (by finite differences), the dipoles, the Mayer bond orders and the Hirshfeld charges, whose free atoms are spherical, spin-restricted Hartree–Fock ones.", "energies": "Single points on those structures in def2-TZVPD, with no counterpoise correction. ωB97M-V is the main method, and each molecule has the spin that is lowest in it. Open shells are unrestricted, and so is a singlet saddle, pair's complex or molecule with a partly filled d shell, where ωB97X-D3(BJ) finds that lower. Those states were tested for stability only in that functional, from which the others start. The d⁰ molecules of Cr, Ru and Os were tested too, unless a doubt says otherwise, but are taken as open shells only where all four functionals prefer that by 8 kJ/mol or more, since exact exchange favours it. Other singlet molecules are restricted and untested. r²SCAN has no exact exchange, and usually puts barriers too low. Spin–orbit coupling is left out, but for the levels of free O, OH and halogen atoms, which are from separate first-order PBE0 runs in our DFT code.", "CCSD(T)": "On restricted Hartree–Fock orbitals with a frozen core, in def2-TZVPP, plus MP2's change on going to def2-QZVPP. It isn't extrapolated to a complete basis. Transition metals' outer s and p shells, and the d shells of Ga to Br and In to I, are correlated in these valence bases with no counterpoise correction, which overbinds their saddles and complexes (by up to 26 kJ/mol, or 39%, in a few tests in MP2).", "thermal_terms": "Ideal gases at 1 bar, of rigid rotors with unscaled harmonic vibrations, each in one conformer. The entropy of modes under about 100 cm⁻¹ is damped by Grimme's formula. All the methods share these terms.", "rates": "Transition-state theory from the free reactants over each saddle, with Eckart's tunnelling. That is in series with their meeting, as hard spheres 5 Å across, and with the products' parting, by detailed balance with such a meeting (or for a single product, with its falling apart at kT/h). They're forward rates, in the limit of high pressure, with any complex in a steady state. An error of 10 kJ/mol changes one eightfold at 300 °C. The shared entropies' error can be tenfold too, and isn't in the spread."}, "known_errors": ["Against measurements on small molecules, ωB97M-V missed three of our five marks. Its reaction enthalpies are off by 7 kJ/mol on average (8%) in 27 cases with no transition metal, which passed, and by 20 (24%) in 14 with one, which missed. Its 16 rates of abstraction are off threefold on average, which passed. Its 12 other rates are off twentyfold, and their changes between like cases by 106%, which missed. The worst are its only two of transition metals: Ti(NMe2)4 with NH3 is ten million times too slow, for no known reason, and Fe(CO)4 with H2, which changes spin, 20,000 times too fast. Its 20 activation energies are off by 7 kJ/mol (42%), which missed. In that order CCSD(T), which lacks that Ti case, is off by 6%, 16%, elevenfold, eightfold and 21%. Four more cases have no calculated rate. Nearly all the rates are of silanes and germanes, and none is of Mo, W, Ru, Rh or Ir, nor of an exchange between centres, a silylation, an addition to an oxo or a transfer of O.", "In 47 random cases with a rate, most of them small, a separate search from other random starts gave one over ten times higher in 1 (2%), by 300,000 times, and over ten times lower in 2.", "DFT refines only the potential's lowest saddle for a stage, unless that fails. "], "molecules": {"WF6": {"spin": "singlet", "reacting_bonds": ["W–F 1.84 Å, order 1.09"], "charges_e": ["W +0.99"], "dipole_D": 0.0, "symmetry_number": 24}, "SiHCl3": {"spin": "singlet", "reacting_bonds": ["H–Si 1.47 Å, order 0.94"], "dipole_D": 0.83, "symmetry_number": 3}, "W(SiCl3)F5": {"spin": "singlet", "reacting_bonds": ["W–Si 2.57 Å, order 0.87"], "charges_e": ["W +0.82"], "dipole_D": 0.58, "symmetry_number": 1}, "HF": {"spin": "singlet", "reacting_bonds": ["H–F 0.93 Å, order 0.97"], "dipole_D": 1.9, "symmetry_number": 1}}, "reaction_enthalpy_at_298_K_kJ_mol": {"ωB97M-V": 167.5, "PW6B95-D3(BJ)": 161.0, "PBE0-D3(BJ)": 159.1, "r²SCAN-D4": 182.2, "CCSD(T)": 164.9, "range": "23.1 kJ/mol, 14% of their mean size", "signs": "agree"}, "of_which_zero_point_kJ_mol": -3.2, "reaction_entropy_at_298_K_J_mol_K": 5.0, "ωB97M-V_reaction_free_energy_at_1_bar_kJ_mol": {"100 °C": 166.8, "200 °C": 167.9, "300 °C": 169.0, "400 °C": 170.2}, "paths": [{"whole_spin": "singlet", "tries": 192, "path": "The lowest found. A lower one may exist.", "stages": [{"saddle_between": "the reactants' complex and the products' complex, by descents in DFT", "imaginary_mode_cm-1": "946i", "enthalpy_over_the_free_reactants_at_298_K_kJ_mol": {"ωB97M-V": 234.8, "PW6B95-D3(BJ)": 222.5, "PBE0-D3(BJ)": 216.6, "r²SCAN-D4": 214.9, "CCSD(T)": 233.8, "range": "19.9 kJ/mol, 9% of their mean size", "signs": "agree"}, "of_which_zero_point_kJ_mol": -3.7, "entropy_at_298_K_J_mol_K": -155.0, "parting": ["W–F 2.12 Å, order 0.53", "H–Si 1.81 Å, order 0.30"], "forming": ["W–Si 2.85 Å, order 0.55", "H–F 1.14 Å, order 0.43"], "other_bonds_between_the_two": ["W–H 2.01 Å, order 0.17"], "charge_on_the_first_reactants_atoms_e": -0.08, "structure_Å": "W 0.00 0.00 0.00; F 1.71 -0.48 -0.42; F 0.52 1.72 0.40; F 0.05 -0.15 1.83; F -1.76 0.44 -0.16; F 0.13 1.04 -1.84; F -0.42 -1.82 0.32; Cl -0.67 -1.18 -4.09; Si -0.64 -1.79 -2.13; H -0.17 -0.04 -2.01; Cl -2.51 -2.42 -1.69; Cl 0.74 -3.25 -1.99"}]}], "rates": {"°C": [100, 200, 300, 400], "log10_rate_constant_cm3_per_molecule_and_s": {"ωB97M-V": [-47.2, -40.3, -35.8, -32.5], "PW6B95-D3(BJ)": [-45.5, -39.0, -34.7, -31.6], "PBE0-D3(BJ)": [-44.7, -38.3, -34.1, -31.1], "r²SCAN-D4": [-44.5, -38.1, -34.0, -31.0], "CCSD(T)": [-47.1, -40.2, -35.7, -32.5], "range": [2.7, 2.2, 1.8, 1.5]}, "ωB97M-V_log10_chance_per_collision": [-37.6, -30.7, -26.2, -23.0], "ωB97M-V_limited_at_300_°C_by": "a saddle", "ωB97M-V_tunnelling_factor_at_the_highest_saddle": [1.9, 1.4, 1.3, 1.2]}, "run_times": ["search over shapes, conformers and spins, with the learned potential OrbMol-v2, 4 runs (2 to 10 atoms): 12 to 37 s each on 4 vCPUs (AMD EPYC, Intel Xeon).", "ωB97X-D3(BJ) relaxations and vibrations, and single points in four functionals, in PySCF, 2 runs (5 to 7 atoms): 83 to 278 s each on 8 vCPUs (AMD EPYC, Intel Xeon).", "ωB97X-D3(BJ) relaxations and vibrations, and single points in four functionals, in PySCF (10 atoms): 1,021 s on 16 vCPUs (AMD EPYC).", "ωB97X-D3(BJ) relaxations and vibrations, and single points in four functionals, in PySCF (2 atoms): 10 s on 4 vCPUs (AMD EPYC).", "search for a reaction's path, with the learned potential OrbMol-v2, 2 runs (12 atoms): 219 to 377 s each on 16 vCPUs (AMD EPYC, Intel Xeon).", "ωB97X-D3(BJ) saddle search and vibrations, and single points in four functionals, in PySCF (12 atoms): 2,947 s on 16 vCPUs (AMD EPYC).", "CCSD(T) in a triple-zeta basis, and MP2 in that and a quadruple-zeta one, in PySCF, 2 runs (10 to 12 atoms): 3,009 to 6,434 s each on 32 vCPUs (AMD EPYC).", "CCSD(T) in a triple-zeta basis, and MP2 in that and a quadruple-zeta one, in PySCF (7 atoms): 630 s on 16 vCPUs (AMD EPYC).", "CCSD(T) in a triple-zeta basis, and MP2 in that and a quadruple-zeta one, in PySCF, 2 runs (2 to 5 atoms): 4 to 143 s each on 4 vCPUs (AMD EPYC)."]}